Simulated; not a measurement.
{"series": "Wet etching by water, helped by H₃PO₄, with 3 further water molecules: MH with three M′H₃ groups, one of which leaves", "what_changes": "the elements M and M′", "about": "These values are gathered from the members' own records, and the series may have further members that aren't given here. A pair of members is compared in the methods that have both. The methods disagree on it if two put it in opposite orders, each by more than any stated margin, and it's otherwise too close to tell if one is within that margin. Signs are counted likewise. A percentage is null where the mean size is within the margin. Agreement between methods doesn't show that they're right.", "quantities": [{"quantity": "the free-energy barrier at 25 °C, in kJ/mol, as the largest rise from the separate reactants, their complex or an intermediate", "methods_and_checks": ["Each cluster is a free molecule, whose name gives the bond that breaks after a dash, or as atoms 1 and 2 of its SMILES, and one step's rate isn't a film's etch rate. The functionals' values are def2-TZVPD single points by PySCF 2.15.1, in SMD water unless another continuum is named, on B3LYP-D4's structures, which a learned potential proposed, and with B3LYP-D4's vibrations. Any CCSD(T) is Psi4 1.11's DLPNO, with MP2's correction to the basis limit and ωB97M-V's solvation. The separate reactants are the cluster alone, and the etchant with its waters, each at 1 mol/L but for water, which is pure. Every method's barrier is along the path whose top is the lowest found by ωB97M-V, though it may start from a minimum beside that path, and every method's highest free energy is on that same path, which needn't be the lowest by the other methods. These calculations missed their check against measurements. ωB97M-V's barriers are 13 kJ/mol (17%) off on average for molecules in water, and order 49 of 53 clearly different pairs rightly, but its differences are about as far off as the measured ones are large. Against films' etch rates it's 27 kJ/mol (30%) off for Si, Ge and their compounds, and 44 (54%) too low for metals' oxides. It orders only 24 of 35 clear pairs of films rightly, and wrongly makes nitride faster than silica in dilute HF, and Ge slower than Si in H₂O₂.", "Water's own path also runs in such a bath, so a barrier above water's doesn't mean that this etchant slows the step."], "members": [{"member": "SiH(SiH₃)₂–SiH₃", "note": "Associative.", "ωB97M-V": 161.7, "PBE0-D3(BJ)": 161.4, "r²SCAN-D4": 158.9, "LC-ωPBE-D3(BJ)": 171.1, "ωB97M-V in C-PCM": 171.3}, {"member": "SiH(GeH₃)₂–GeH₃", "note": "Direct.", "ωB97M-V": 132.7, "PBE0-D3(BJ)": 133.8, "r²SCAN-D4": 130.8, "LC-ωPBE-D3(BJ)": 144.1, "ωB97M-V in C-PCM": 139.5}, {"member": "GeH(GeH₃)₂–GeH₃", "note": "Direct. Its record lists a doubt.", "ωB97M-V": 181.4, "PBE0-D3(BJ)": 187.4, "r²SCAN-D4": 186.1, "LC-ωPBE-D3(BJ)": 197.9, "ωB97M-V in C-PCM": 207.4}], "agreement": {"margin": 4.0, "all methods": {"on_each_member's_sign": {"agree": 3, "disagree": 0}, "on_each_pair's_order": {"agree": 3, "disagree": 0}}, "PBE0-D3(BJ) against ωB97M-V": {"on_each_member's_sign": {"agree": 3, "disagree": 0}, "on_each_pair's_order": {"agree": 3, "disagree": 0}, "mean_difference": 2.27, "mean_absolute_difference_as_percent_of_the_mean_size": 1.6, "mean_absolute_difference_in_changes_between_members_as_percent_of_their_mean_size": 12.9}, "r²SCAN-D4 against ωB97M-V": {"on_each_member's_sign": {"agree": 3, "disagree": 0}, "on_each_pair's_order": {"agree": 3, "disagree": 0}, "mean_difference": 0.0, "mean_absolute_difference_as_percent_of_the_mean_size": 2.0, "mean_absolute_difference_in_changes_between_members_as_percent_of_their_mean_size": 15.4}, "LC-ωPBE-D3(BJ) against ωB97M-V": {"on_each_member's_sign": {"agree": 3, "disagree": 0}, "on_each_pair's_order": {"agree": 3, "disagree": 0}, "mean_difference": 12.4, "mean_absolute_difference_as_percent_of_the_mean_size": 7.8, "mean_absolute_difference_in_changes_between_members_as_percent_of_their_mean_size": 14.6}, "ωB97M-V in C-PCM against ωB97M-V": {"on_each_member's_sign": {"agree": 3, "disagree": 0}, "on_each_pair's_order": {"agree": 3, "disagree": 0}, "mean_difference": 14.1, "mean_absolute_difference_as_percent_of_the_mean_size": 8.9, "mean_absolute_difference_in_changes_between_members_as_percent_of_their_mean_size": 39.4}}}, {"quantity": "the path's highest free energy above the separate reactants at 25 °C, in kJ/mol", "methods_and_checks": ["Each cluster is a free molecule, whose name gives the bond that breaks after a dash, or as atoms 1 and 2 of its SMILES, and one step's rate isn't a film's etch rate. The functionals' values are def2-TZVPD single points by PySCF 2.15.1, in SMD water unless another continuum is named, on B3LYP-D4's structures, which a learned potential proposed, and with B3LYP-D4's vibrations. Any CCSD(T) is Psi4 1.11's DLPNO, with MP2's correction to the basis limit and ωB97M-V's solvation. The separate reactants are the cluster alone, and the etchant with its waters, each at 1 mol/L but for water, which is pure. Every method's barrier is along the path whose top is the lowest found by ωB97M-V, though it may start from a minimum beside that path, and every method's highest free energy is on that same path, which needn't be the lowest by the other methods. These calculations missed their check against measurements. ωB97M-V's barriers are 13 kJ/mol (17%) off on average for molecules in water, and order 49 of 53 clearly different pairs rightly, but its differences are about as far off as the measured ones are large. Against films' etch rates it's 27 kJ/mol (30%) off for Si, Ge and their compounds, and 44 (54%) too low for metals' oxides. It orders only 24 of 35 clear pairs of films rightly, and wrongly makes nitride faster than silica in dilute HF, and Ge slower than Si in H₂O₂.", "Water's own path also runs in such a bath, so a barrier above water's doesn't mean that this etchant slows the step."], "members": [{"member": "SiH(SiH₃)₂–SiH₃", "ωB97M-V": 161.7, "PBE0-D3(BJ)": 161.4, "r²SCAN-D4": 158.9, "LC-ωPBE-D3(BJ)": 171.1, "ωB97M-V in C-PCM": 171.3}, {"member": "SiH(GeH₃)₂–GeH₃", "ωB97M-V": 132.7, "PBE0-D3(BJ)": 133.8, "r²SCAN-D4": 130.8, "LC-ωPBE-D3(BJ)": 144.1, "ωB97M-V in C-PCM": 139.5}, {"member": "GeH(GeH₃)₂–GeH₃", "ωB97M-V": 181.4, "PBE0-D3(BJ)": 187.4, "r²SCAN-D4": 186.1, "LC-ωPBE-D3(BJ)": 197.9, "ωB97M-V in C-PCM": 207.4}], "agreement": {"margin": 4.0, "all methods": {"on_each_member's_sign": {"agree": 3, "disagree": 0}, "on_each_pair's_order": {"agree": 3, "disagree": 0}}, "PBE0-D3(BJ) against ωB97M-V": {"on_each_member's_sign": {"agree": 3, "disagree": 0}, "on_each_pair's_order": {"agree": 3, "disagree": 0}, "mean_difference": 2.27, "mean_absolute_difference_as_percent_of_the_mean_size": 1.6, "mean_absolute_difference_in_changes_between_members_as_percent_of_their_mean_size": 12.9}, "r²SCAN-D4 against ωB97M-V": {"on_each_member's_sign": {"agree": 3, "disagree": 0}, "on_each_pair's_order": {"agree": 3, "disagree": 0}, "mean_difference": 0.0, "mean_absolute_difference_as_percent_of_the_mean_size": 2.0, "mean_absolute_difference_in_changes_between_members_as_percent_of_their_mean_size": 15.4}, "LC-ωPBE-D3(BJ) against ωB97M-V": {"on_each_member's_sign": {"agree": 3, "disagree": 0}, "on_each_pair's_order": {"agree": 3, "disagree": 0}, "mean_difference": 12.4, "mean_absolute_difference_as_percent_of_the_mean_size": 7.8, "mean_absolute_difference_in_changes_between_members_as_percent_of_their_mean_size": 14.6}, "ωB97M-V in C-PCM against ωB97M-V": {"on_each_member's_sign": {"agree": 3, "disagree": 0}, "on_each_pair's_order": {"agree": 3, "disagree": 0}, "mean_difference": 14.1, "mean_absolute_difference_as_percent_of_the_mean_size": 8.9, "mean_absolute_difference_in_changes_between_members_as_percent_of_their_mean_size": 39.4}}}]}